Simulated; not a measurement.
{"series": "On α-AlF₃(01-12) with one added AlF₃ unit, one Al atom takes 2 of a neutral base", "what_changes": "the ligand", "about": "These values are gathered from the members' own records, and the series may have further members that aren't given here. A pair of members is compared in the methods that have both. The methods disagree on it if two put it in opposite orders, each by more than any stated margin, and it's otherwise too close to tell if one is within that margin. Signs are counted likewise. A percentage is null where the mean size is within the margin. Agreement between methods doesn't show that they're right.", "quantities": [{"quantity": "the energy to take up the last ligand, in eV", "methods_and_checks": ["A model of a step in thermal atomic layer etching. Materials and reagents are varied systematically, so this pair needn't be a known or workable etch. Each value is the energy of its equation's right side less the left, so a large positive one is a very unfavourable step. What isn't in square brackets is a gas. Each gas is the one written molecule, though some would condense or form dimers, as those of Al and Ga do strongly. Plane-wave PAW DFT, with no zero-point terms. Learned potentials proposed the structures, r²SCAN+rVV10 converged them, and any other method is a single point on those. RPBE has no dispersion term, so can put a state that dispersion binds, as it does a large adsorbed molecule, far too high. This sort of step hasn't been checked against measurements on surfaces. With two or more ligands on the atom, one search alone can miss a far lower form. "], "members": [{"member": "CH₃CN", "note": "[Al with 1 CH₃CN] + CH₃CN → [Al with 2 CH₃CN]. By a learned potential, the surface with 2 CH₃CN on its Al atom is metastable by about 0.9 eV.", "r²SCAN+rVV10": -1.36, "HSE06-D3(BJ)": -1.31, "rev-vdW-DF2": -1.24, "RPBE": -0.79, "ωB97M-V": -1.29}, {"member": "CO", "note": "[Al with 1 CO] + CO → [Al with 2 CO]. With 1 CO, the Al atom has moved 2.4 Å from its site. By a learned potential, the surface with 2 CO on its Al atom is metastable by about 1.6 eV.", "r²SCAN+rVV10": -0.18, "HSE06-D3(BJ)": 0.06, "rev-vdW-DF2": -0.05, "RPBE": 0.61, "ωB97M-V": 0.04}, {"member": "NH₃", "note": "[Al with 1 NH₃] + NH₃ → [Al with 2 NH₃]. With 2 NH₃, the Al atom has moved 2.5 Å from its site. By a learned potential, the surface with 2 NH₃ on its Al atom is metastable by about 0.8 eV.", "r²SCAN+rVV10": -1.45, "HSE06-D3(BJ)": -1.31, "rev-vdW-DF2": -1.29, "RPBE": -0.79, "ωB97M-V": -1.41}, {"member": "NMe₃", "note": "[Al with 1 NMe₃] + NMe₃ → [Al with 2 NMe₃]. With 2 NMe₃, 1 of the surface's own F has gone to a new site, and that state's energy includes this, on which the methods can differ much. NMe₃ is trimethylamine. By a learned potential, the surface with 2 NMe₃ on its Al atom is metastable by about 0.9 eV.", "r²SCAN+rVV10": -1.26, "HSE06-D3(BJ)": -1.04, "rev-vdW-DF2": -1.02, "RPBE": 0.21, "ωB97M-V": -1.29}, {"member": "N₂H₄", "note": "[Al with 1 N₂H₄] + N₂H₄ → [Al with 2 N₂H₄]. With 1 N₂H₄, the Al atom has moved 3.1 Å from its site. By a learned potential, the surface with 2 N₂H₄ on its Al atom is metastable by about 0.4 eV.", "r²SCAN+rVV10": -1.91, "HSE06-D3(BJ)": -1.91, "rev-vdW-DF2": -1.8, "RPBE": -1.41, "ωB97M-V": -1.84}, {"member": "PEt₃", "note": "[Al with 1 PEt₃] + PEt₃ → [Al with 2 PEt₃]. PEt₃ is triethylphosphine. By a learned potential, the surface with 2 PEt₃ on its Al atom is metastable by about 0.5 eV.", "r²SCAN+rVV10": -1.45, "HSE06-D3(BJ)": -1.46, "rev-vdW-DF2": -1.26, "RPBE": -0.13, "ωB97M-V": -1.39}, {"member": "PMe₃", "note": "[Al with 1 PMe₃] + PMe₃ → [Al with 2 PMe₃]. PMe₃ is trimethylphosphine. By a learned potential, the surface with 1 PMe₃ on its Al atom is metastable by about 1.0 eV.", "r²SCAN+rVV10": -1.34, "HSE06-D3(BJ)": -1.36, "rev-vdW-DF2": -1.18, "RPBE": -0.37, "ωB97M-V": -1.26}, {"member": "THF", "note": "[Al with 1 THF] + THF → [Al with 2 THF]. With 1 THF, 1 of the surface's own F has gone to a new site, and that state's energy includes this, on which the methods can differ much. THF is tetrahydrofuran. By a learned potential, the surface with 2 THF on its Al atom is metastable by about 1.2 eV.", "r²SCAN+rVV10": -1.63, "HSE06-D3(BJ)": -1.59, "rev-vdW-DF2": -1.5, "RPBE": -0.82, "ωB97M-V": -1.63}, {"member": "py", "note": "[Al with 1 py] + pyridine → [Al with 2 py]. With 2 py, 1 of the surface's own F has gone to a new site, and that state's energy includes this, on which the methods can differ much. py is pyridine. By a learned potential, the surface with 1 py on its Al atom is metastable by about 0.8 eV. Its own record lists a doubt.", "r²SCAN+rVV10": -1.79, "HSE06-D3(BJ)": -1.93, "rev-vdW-DF2": -1.75, "ωB97M-V": -1.81}]}, {"quantity": "the energy for the atom to leave with its ligands, in eV", "methods_and_checks": ["A model of a step in thermal atomic layer etching. Materials and reagents are varied systematically, so this pair needn't be a known or workable etch. Each value is the energy of its equation's right side less the left, so a large positive one is a very unfavourable step. What isn't in square brackets is a gas. Each gas is the one written molecule, though some would condense or form dimers, as those of Al and Ga do strongly. Plane-wave PAW DFT, with no zero-point terms. Learned potentials proposed the structures, r²SCAN+rVV10 converged them, and any other method is a single point on those. RPBE has no dispersion term, so can put a state that dispersion binds, as it does a large adsorbed molecule, far too high. This sort of step hasn't been checked against measurements on surfaces. With two or more ligands on the atom, one search alone can miss a far lower form. "], "members": [{"member": "CH₃CN", "note": "[Al with 2 CH₃CN] → [vacancy] + AlF₃(CH₃CN)₂. By a learned potential, the surface with 2 CH₃CN on its Al atom is metastable by about 0.9 eV.", "r²SCAN+rVV10": 4.06, "HSE06-D3(BJ)": 3.74, "rev-vdW-DF2": 3.5, "RPBE": 1.92, "ωB97M-V": 3.89}, {"member": "CO", "note": "[Al with 2 CO] → [vacancy] + AlF₃(CO)₂. By a learned potential, the surface with 2 CO on its Al atom is metastable by about 1.6 eV.", "r²SCAN+rVV10": 2.52, "HSE06-D3(BJ)": 2.09, "rev-vdW-DF2": 2.0, "RPBE": 0.59, "ωB97M-V": 2.26}, {"member": "NH₃", "note": "[Al with 2 NH₃] → [vacancy] + AlF₃(NH₃)₂. With 2 NH₃, the Al atom has moved 2.5 Å from its site. By a learned potential, the surface with 2 NH₃ on its Al atom is metastable by about 0.8 eV.", "r²SCAN+rVV10": 3.67, "HSE06-D3(BJ)": 3.32, "rev-vdW-DF2": 3.15, "RPBE": 1.7, "ωB97M-V": 3.51}, {"member": "NMe₃", "note": "[Al with 2 NMe₃] → [vacancy] + AlF₃(NMe₃)₂. With 2 NMe₃, 1 of the surface's own F has gone to a new site, and that state's energy includes this, on which the methods can differ much. By a learned potential, the surface with 2 NMe₃ on its Al atom is metastable by about 0.9 eV.", "r²SCAN+rVV10": 2.79, "HSE06-D3(BJ)": 2.51, "rev-vdW-DF2": 2.31, "RPBE": 0.52, "ωB97M-V": 2.76}, {"member": "N₂H₄", "note": "[Al with 2 N₂H₄] → [vacancy] + AlF₃(N₂H₄)₂. By a learned potential, the surface with 2 N₂H₄ on its Al atom is metastable by about 0.4 eV.", "r²SCAN+rVV10": 4.65, "HSE06-D3(BJ)": 4.31, "rev-vdW-DF2": 4.05, "RPBE": 2.26, "ωB97M-V": 4.48}, {"member": "PEt₃", "note": "[Al with 2 PEt₃] → [vacancy] + AlF₃(PEt₃)₂. By a learned potential, the surface with 2 PEt₃ on its Al atom is metastable by about 0.5 eV.", "r²SCAN+rVV10": 3.87, "HSE06-D3(BJ)": 3.66, "rev-vdW-DF2": 3.29, "RPBE": 1.11, "ωB97M-V": 3.74}, {"member": "PMe₃", "note": "[Al with 2 PMe₃] → [vacancy] + AlF₃(PMe₃)₂. By a learned potential, the surface with 2 PMe₃ on its Al atom is metastable by about 0.9 eV.", "r²SCAN+rVV10": 3.63, "HSE06-D3(BJ)": 3.43, "rev-vdW-DF2": 3.07, "RPBE": 1.26, "ωB97M-V": 3.48}, {"member": "THF", "note": "[Al with 2 THF] → [vacancy] + AlF₃(THF)₂. By a learned potential, the surface with 2 THF on its Al atom is metastable by about 1.2 eV.", "r²SCAN+rVV10": 3.67, "HSE06-D3(BJ)": 3.4, "rev-vdW-DF2": 3.15, "RPBE": 1.5, "ωB97M-V": 3.59}, {"member": "py", "note": "[Al with 2 py] → [vacancy] + AlF₃(py)₂. With 2 py, 1 of the surface's own F has gone to a new site, and that state's energy includes this, on which the methods can differ much. By a learned potential, the surface with 2 py on its Al atom is metastable by about 0.3 eV. Its own record lists a doubt.", "r²SCAN+rVV10": 3.82, "HSE06-D3(BJ)": 3.52, "rev-vdW-DF2": 3.21, "ωB97M-V": 3.75}]}, {"quantity": "the energy of the whole removal from this site, in eV", "methods_and_checks": ["A model of a step in thermal atomic layer etching. Materials and reagents are varied systematically, so this pair needn't be a known or workable etch. Each value is the energy of its equation's right side less the left, so a large positive one is a very unfavourable step. What isn't in square brackets is a gas. Each gas is the one written molecule, though some would condense or form dimers, as those of Al and Ga do strongly. Plane-wave PAW DFT, with no zero-point terms. Learned potentials proposed the structures, r²SCAN+rVV10 converged them, and any other method is a single point on those. RPBE has no dispersion term, so can put a state that dispersion binds, as it does a large adsorbed molecule, far too high. This sort of step hasn't been checked against measurements on surfaces. With two or more ligands on the atom, one search alone can miss a far lower form. "], "members": [{"member": "CH₃CN", "note": "[surface] + 2 CH₃CN → [vacancy] + AlF₃(CH₃CN)₂.", "r²SCAN+rVV10": 1.55, "HSE06-D3(BJ)": 1.35, "rev-vdW-DF2": 1.13, "RPBE": 0.5, "ωB97M-V": 1.5}, {"member": "CO", "note": "[surface] + 2 CO → [vacancy] + AlF₃(CO)₂.", "r²SCAN+rVV10": 2.34, "HSE06-D3(BJ)": 2.12, "rev-vdW-DF2": 1.87, "RPBE": 1.1, "ωB97M-V": 2.35}, {"member": "NH₃", "note": "[surface] + 2 NH₃ → [vacancy] + AlF₃(NH₃)₂.", "r²SCAN+rVV10": 0.67, "HSE06-D3(BJ)": 0.48, "rev-vdW-DF2": 0.3, "RPBE": -0.3, "ωB97M-V": 0.6}, {"member": "NMe₃", "note": "[surface] + 2 NMe₃ → [vacancy] + AlF₃(NMe₃)₂.", "r²SCAN+rVV10": 0.3, "HSE06-D3(BJ)": 0.26, "rev-vdW-DF2": 0.04, "RPBE": -0.07, "ωB97M-V": 0.21}, {"member": "N₂H₄", "note": "[surface] + 2 N₂H₄ → [vacancy] + AlF₃(N₂H₄)₂.", "r²SCAN+rVV10": 0.48, "HSE06-D3(BJ)": 0.38, "rev-vdW-DF2": 0.16, "RPBE": -0.3, "ωB97M-V": 0.47}, {"member": "PEt₃", "note": "[surface] + 2 PEt₃ → [vacancy] + AlF₃(PEt₃)₂.", "r²SCAN+rVV10": 1.04, "HSE06-D3(BJ)": 0.77, "rev-vdW-DF2": 0.67, "RPBE": 0.27, "ωB97M-V": 1.04}, {"member": "PMe₃", "note": "[surface] + 2 PMe₃ → [vacancy] + AlF₃(PMe₃)₂.", "r²SCAN+rVV10": 1.18, "HSE06-D3(BJ)": 0.89, "rev-vdW-DF2": 0.79, "RPBE": 0.21, "ωB97M-V": 1.2}, {"member": "THF", "note": "[surface] + 2 THF → [vacancy] + AlF₃(THF)₂.", "r²SCAN+rVV10": 0.88, "HSE06-D3(BJ)": 0.84, "rev-vdW-DF2": 0.59, "RPBE": 0.41}, {"member": "py", "note": "[surface] + 2 pyridine → [vacancy] + AlF₃(py)₂. Its own record lists a doubt.", "r²SCAN+rVV10": 0.61, "HSE06-D3(BJ)": 0.46, "rev-vdW-DF2": 0.25, "RPBE": -0.12, "ωB97M-V": 0.54}]}, {"quantity": "the energy of the whole removal from the bulk crystal, in eV", "methods_and_checks": ["A model of a step in thermal atomic layer etching. Materials and reagents are varied systematically, so this pair needn't be a known or workable etch. Each value is the energy of its equation's right side less the left, so a large positive one is a very unfavourable step. What isn't in square brackets is a gas. Each gas is the one written molecule, though some would condense or form dimers, as those of Al and Ga do strongly. Plane-wave PAW DFT, with no zero-point terms. Learned potentials proposed the structures, r²SCAN+rVV10 converged them, and any other method is a single point on those. RPBE has no dispersion term, so can put a state that dispersion binds, as it does a large adsorbed molecule, far too high. This sort of step hasn't been checked against measurements on surfaces. With two or more ligands on the atom, one search alone can miss a far lower form. "], "members": [{"member": "CH₃CN", "note": "[Al's share of the crystal] + 2 CH₃CN → AlF₃(CH₃CN)₂.", "r²SCAN+rVV10": 1.47, "HSE06-D3(BJ)": 1.3, "rev-vdW-DF2": 1.1, "RPBE": 0.49, "ωB97M-V": 1.43}, {"member": "CO", "note": "[Al's share of the crystal] + 2 CO → AlF₃(CO)₂.", "r²SCAN+rVV10": 2.26, "HSE06-D3(BJ)": 2.07, "rev-vdW-DF2": 1.85, "RPBE": 1.1, "ωB97M-V": 2.28}, {"member": "NH₃", "note": "[Al's share of the crystal] + 2 NH₃ → AlF₃(NH₃)₂.", "r²SCAN+rVV10": 0.59, "HSE06-D3(BJ)": 0.42, "rev-vdW-DF2": 0.28, "RPBE": -0.3, "ωB97M-V": 0.54}, {"member": "NMe₃", "note": "[Al's share of the crystal] + 2 NMe₃ → AlF₃(NMe₃)₂.", "r²SCAN+rVV10": 0.21, "HSE06-D3(BJ)": 0.2, "rev-vdW-DF2": 0.02, "RPBE": -0.07, "ωB97M-V": 0.14}, {"member": "N₂H₄", "note": "[Al's share of the crystal] + 2 N₂H₄ → AlF₃(N₂H₄)₂.", "r²SCAN+rVV10": 0.4, "HSE06-D3(BJ)": 0.32, "rev-vdW-DF2": 0.14, "RPBE": -0.3, "ωB97M-V": 0.41}, {"member": "PEt₃", "note": "[Al's share of the crystal] + 2 PEt₃ → AlF₃(PEt₃)₂.", "r²SCAN+rVV10": 0.96, "HSE06-D3(BJ)": 0.71, "rev-vdW-DF2": 0.65, "RPBE": 0.27, "ωB97M-V": 0.98}, {"member": "PMe₃", "note": "[Al's share of the crystal] + 2 PMe₃ → AlF₃(PMe₃)₂.", "r²SCAN+rVV10": 1.1, "HSE06-D3(BJ)": 0.84, "rev-vdW-DF2": 0.77, "RPBE": 0.21, "ωB97M-V": 1.14}, {"member": "THF", "note": "[Al's share of the crystal] + 2 THF → AlF₃(THF)₂.", "r²SCAN+rVV10": 0.8, "rev-vdW-DF2": 0.57, "RPBE": 0.4, "ωB97M-V": 0.72}, {"member": "py", "note": "[Al's share of the crystal] + 2 pyridine → AlF₃(py)₂. Its own record lists a doubt.", "r²SCAN+rVV10": 0.53, "HSE06-D3(BJ)": 0.4, "rev-vdW-DF2": 0.23, "RPBE": -0.12, "ωB97M-V": 0.48}]}]}